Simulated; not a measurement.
{"title": "H dissolved in Mo₂C, between its sites and at its vacancies", "series": ["H in conducting carbides, at vacancies", "H in conducting carbides, between the sites", "Light impurities in Mo₂C, at C vacancies", "Light impurities in Mo₂C, at Mo vacancies", "Light impurities in Mo₂C, between the sites"], "method": "Plane-wave PAW DFT in VASP 6.6.1, in a neutral periodic cell of the ideal crystal, of fixed size, with no spin–orbit coupling. The supercells have no spin, though PBEsol tested the guest's main structures for a moment. The learned potentials PET-OMat-S 1.0 and PET-MAD-S 1.6 proposed structures and shaped the optimiser's steps, and give none of the values. r²SCAN relaxed them with quicker settings: a coarse 2×2×2 k-mesh, a smearing of 0.2 eV, a cutoff of 400 eV, and softer PAW datasets, some with fewer semicore shells. Those also gave the guest's force constants, by central differences with the host held still. Its final energies are single points at 500 eV, with the recommended or harder datasets, on a 5×5×4 mesh in the coarse mesh's density (Harris's energy), extrapolated from a smearing of 0.1 eV to none. For those each structure was given any symmetry that it had within 0.1 Å, and stretched to those datasets' lattice, which was relaxed at 800 eV. r²SCAN+rVV10, PBEsol and RPBE gave single points at those structures on the coarse mesh, stretched to each one's own lattice (for r²SCAN+rVV10 only to first order, by the pressure), and take r²SCAN's correction for the mesh and its force constants. Each relaxed its own gases and elements.", "search": "Each potential relaxed the guest from starts all over the crystal and within 2.8 Å of each vacancy, and shook the lowest forms. Forms with a neighbour of another element in the vacancy, and the guest at that neighbour's site, were also sought. r²SCAN screened the unlike low ones by single points, and relaxed the likeliest. A lower form can be missed, and the guest meets no other defect or guest. Twenty random cases were searched again, harder and from another seed but with the same potentials. They gave no lower interstitial, and one trap that was 0.04 eV lower. ", "definitions": "A solution energy is that of putting one guest atom in the crystal, in the lowest form found, and is positive where that costs energy. It's static unless it has the zero-point energies, of the guest and the gas alone. At a vacancy the guest may take the empty site or lie beside it, and the removed atom joins its own pure element (diamond; body-centred cubic Mo), so those energies are lower in a crystal that is poor in that element, and the sites are not for one equilibrium. A binding energy is that gained when an interstitial guest meets a vacancy that is already there. A solubility is the guests per host atom in equilibrium with 1 bar of each named gas, for an ideal gas and guests that don't meet. Above about −2 it only says how far the guest's activity must fall for the solution to be dilute, and any compound that the guest forms with the host would cap it. Values at a temperature count the guest's own harmonic vibrations and its equivalent places, but not the host's vibrations, expansion, melting or changes of phase, which can be worth a decade or two. A relaxation volume is the defect's swelling of the crystal at a fixed shape: the rise in the cell's pressure times its volume, over the bulk modulus for an even scaling of the perfect crystal. A free crystal's can differ much where the crystal is anisotropic or its atoms shift under pressure, and a small one even in sign. The strain energy is roughly what the even swelling would release, and hasn't been taken off.", "known_errors": "We found no sound measurement for this sort of guest and host, so these values are unchecked. In tests, a still finer mesh moved solution and binding energies by up to 0.07 eV (6%) in eight cases, harder datasets at 600 eV by up to 0.04 eV (1%) in six, and a self-consistent density moved five solution energies by up to 0.03 eV (1%). Seventeen metals' vacancies were within 3% of a second program's. The fine mesh's own correction can be 0.6 eV (20 to 60%), so the other methods, which borrow it, aren't wholly independent. The cell's size wasn't tested. Relaxation volumes come from the coarse mesh, and were up to 12% off for five interstitials, and probably about 20% for copper's vacancy, though one doubtful test gave 50%.", "host": {"name": "Mo₂C", "structure": "anti-α-PbO₂ type", "space_group": "Pbcn (60)", "r²SCAN lattice constants, Å": [4.728, 6.056, 5.215], "r²SCAN bulk modulus, under a uniform stretch with no relaxation, GPa": 315, "supercell": "144 sites, about 12 Å or more from their images", "formation energy, eV per atom": {"r²SCAN": -0.17, "r²SCAN+rVV10": -0.17, "PBEsol": -0.2, "RPBE": -0.18}, "r²SCAN mean Bader charges, e": {"Mo": 0.77, "C": -1.54}}, "forms": {"as an interstitial": {"solution energy, eV": {"from H₂ gas": {"static": {"r²SCAN": 0.2, "r²SCAN+rVV10": 0.16, "PBEsol": -0.04, "RPBE": 0.32}, "with zero-point energies": {"r²SCAN": 0.2, "r²SCAN+rVV10": 0.16, "PBEsol": -0.03, "RPBE": 0.32}}}, "agreement": "r²SCAN, r²SCAN+rVV10, PBEsol and RPBE put the static solution energy from H₂ gas from -0.04 to 0.32 eV, a spread of 180% of r²SCAN's value, and differ on its sign.", "log₁₀ of the solubility in this form": {"under H₂": {"100 °C": {"r²SCAN": -5.9, "r²SCAN+rVV10": -5.4, "PBEsol": -2.8, "RPBE": -7.6}, "400 °C": {"r²SCAN": -4.9, "r²SCAN+rVV10": -4.6, "PBEsol": -3.2, "RPBE": -5.8}, "800 °C": {"r²SCAN": -4.4, "r²SCAN+rVV10": -4.2, "PBEsol": -3.3, "RPBE": -5.0}}}, "r²SCAN's lowest form": {"form": "The guest lies 2.07 Å from the nearest site, which is one of Mo.", "guest's nearest atoms' distances, Å": {"Mo": [2.09, 2.09, 2.11, 2.11, 2.11, 2.11], "C": [2.42, 2.42]}, "guest's Bader charge, e": -0.45, "guest's Bader volume, Å³": 3.8, "quanta of the guest's vibrations, meV": [69, 77, 136], "relaxation volume, Å³": 1.7, "strain energy of the fixed cell, eV": 0.0, "atoms around the guest (x y z from it, Å)": "Mo 1.19 -0.02 -1.72; Mo -1.19 -0.02 1.72; Mo 1.20 1.50 0.88; Mo -1.20 1.50 -0.88; Mo 1.18 -1.52 0.88; Mo -1.18 -1.52 -0.88; C 2.42 -0.04 0.00; C -2.42 -0.04 0.00; C 0.00 2.99 0.00; C 0.00 1.51 2.61; C 0.00 1.51 -2.61; C 0.00 -3.06 0.00"}}, "at the C vacancy": {"lone vacancy's formation energy, eV": {"r²SCAN": 1.02, "r²SCAN+rVV10": 1.03, "PBEsol": 1.08, "RPBE": 0.96}, "solution energy, with the making of the vacancy, eV": {"from H₂ gas": {"static": {"r²SCAN": 0.57, "r²SCAN+rVV10": 0.54, "PBEsol": 0.41, "RPBE": 0.68}, "with zero-point energies": {"r²SCAN": 0.6, "r²SCAN+rVV10": 0.57, "PBEsol": 0.45, "RPBE": 0.71}}}, "binding energy, eV": {"static": {"r²SCAN": 0.65, "r²SCAN+rVV10": 0.65, "PBEsol": 0.62, "RPBE": 0.6}, "with zero-point energies": {"r²SCAN": 0.62, "r²SCAN+rVV10": 0.63, "PBEsol": 0.6, "RPBE": 0.58}}, "agreement": "r²SCAN, r²SCAN+rVV10, PBEsol and RPBE put the static binding energy from 0.60 to 0.65 eV, a spread of 8% of r²SCAN's value.", "log₁₀ of the vacancies per host atom that would trap half of the guests": {"100 °C": {"r²SCAN": -8.8, "r²SCAN+rVV10": -8.9, "PBEsol": -8.5, "RPBE": -8.2}, "400 °C": {"r²SCAN": -5.0, "r²SCAN+rVV10": -5.0, "PBEsol": -4.8, "RPBE": -4.7}, "800 °C": {"r²SCAN": -3.2, "r²SCAN+rVV10": -3.3, "PBEsol": -3.1, "RPBE": -3.0}}, "in r²SCAN": {"form": "The guest is on a site of C, 0.02 Å from its centre.", "guest's nearest atoms' distances, Å": {"Mo": [2.05, 2.05, 2.07, 2.07, 2.08, 2.08]}, "guest's Bader charge, e": -0.51, "guest's Bader volume, Å³": 3.7, "quanta of the guest's vibrations, meV": [96, 114, 119], "relaxation volume, Å³": -3.0, "strain energy of the fixed cell, eV": 0.01, "atoms around the guest (x y z from it, Å)": "Mo -1.19 0.02 -1.68; Mo 1.19 0.02 1.68; Mo -1.15 -1.48 0.88; Mo 1.15 -1.48 -0.88; Mo -1.20 1.46 0.86; Mo 1.20 1.46 -0.86; C 0.00 1.49 2.58; C 0.00 1.49 -2.58"}}, "at the Mo vacancy": {"lone vacancy's formation energy, eV": {"r²SCAN": 2.5, "r²SCAN+rVV10": 2.67, "PBEsol": 2.91, "RPBE": 2.43}, "solution energy, with the making of the vacancy, eV": {"from H₂ gas": {"static": {"r²SCAN": 2.33, "r²SCAN+rVV10": 2.45, "PBEsol": 2.58, "RPBE": 2.44}, "with zero-point energies": {"r²SCAN": 2.38, "r²SCAN+rVV10": 2.5, "PBEsol": 2.63, "RPBE": 2.49}}}, "binding energy, eV": {"static": {"r²SCAN": 0.37, "r²SCAN+rVV10": 0.38, "PBEsol": 0.29, "RPBE": 0.31}, "with zero-point energies": {"r²SCAN": 0.33, "r²SCAN+rVV10": 0.34, "PBEsol": 0.24, "RPBE": 0.26}}, "agreement": "r²SCAN, r²SCAN+rVV10, PBEsol and RPBE put the static binding energy from 0.29 to 0.38 eV, a spread of 24% of r²SCAN's value.", "log₁₀ of the vacancies per host atom that would trap half of the guests": {"100 °C": {"r²SCAN": -4.8, "r²SCAN+rVV10": -5.0, "PBEsol": -3.7, "RPBE": -4.0}, "400 °C": {"r²SCAN": -2.8, "r²SCAN+rVV10": -2.9, "PBEsol": -2.2, "RPBE": -2.3}, "800 °C": {"r²SCAN": -1.8, "r²SCAN+rVV10": -1.9, "PBEsol": -1.5, "RPBE": -1.6}}, "in r²SCAN": {"form": "The guest lies 1.46 Å from the nearest site, which is one of Mo. Site with no atom of its own within 0.7 Å: Mo (1.5 Å from the guest).", "guest's nearest atoms' distances, Å": {"Mo": [1.79, 2.02, 2.13], "C": [2.12]}, "guest's Bader charge, e": -0.34, "guest's Bader volume, Å³": 5.1, "quanta of the guest's vibrations, meV": [76, 102, 190], "relaxation volume, Å³": -2.5, "strain energy of the fixed cell, eV": 0.0, "atoms around the guest (x y z from it, Å)": "Mo 0.97 1.34 0.69; Mo 0.88 -1.73 0.57; C -0.33 -1.78 -1.11; Mo 0.84 -0.23 -1.95; C 2.08 -0.24 1.52; C 2.09 1.25 -1.09; C -2.58 -0.25 1.49; Mo -1.45 1.20 2.41; C -2.59 1.22 -1.08; Mo -1.49 2.80 -0.21; C -0.32 2.79 1.52; Mo 3.30 -0.22 -0.19; Mo 0.88 -0.22 3.23; Mo -1.50 -1.78 2.43; Mo -1.46 1.26 -2.79"}}}, "run_times": ["a perfect crystal, relaxed in r²SCAN in VASP, 4 runs (1 to 12 atoms): 68 to 1,461 s each on 32 vCPUs (AMD EPYC, Intel Xeon).", "a perfect crystal, relaxed in PBEsol in VASP, 3 runs (1 to 12 atoms): 40 to 819 s each on 32 vCPUs (AMD EPYC).", "a perfect crystal, relaxed in RPBE in VASP, 3 runs (1 to 12 atoms): 35 to 902 s each on 32 vCPUs (AMD EPYC, Intel Xeon).", "a perfect crystal, relaxed in r²SCAN+rVV10 in VASP, 3 runs (1 to 12 atoms): 50 to 835 s each on 32 vCPUs (AMD EPYC, Intel Xeon).", "a reference gas, relaxed in r²SCAN in VASP, with its vibrations (2 atoms): 197 s on 16 vCPUs (AMD EPYC).", "a reference gas, relaxed in PBEsol in VASP, with its vibrations (2 atoms): 195 s on 16 vCPUs (AMD EPYC).", "a reference gas, relaxed in RPBE in VASP, with its vibrations (2 atoms): 90 s on 16 vCPUs (AMD EPYC).", "a reference gas, relaxed in r²SCAN+rVV10 in VASP, with its vibrations (2 atoms): 550 s on 16 vCPUs (AMD EPYC).", "single points in r²SCAN and r²SCAN+rVV10 in VASP, with Bader charges by critic2, and r²SCAN's levels on the fine mesh, 9 runs (143 to 145 atoms): 6,615 to 19,412 s each on 32 vCPUs (AMD EPYC, Intel Xeon).", "a PBEsol single point in VASP, on the coarse mesh, 9 runs (143 to 145 atoms): 1,080 to 2,955 s each on 16 vCPUs (AMD EPYC, Intel Xeon).", "a RPBE single point in VASP, on the coarse mesh, 9 runs (143 to 145 atoms): 1,565 to 3,333 s each on 16 vCPUs (AMD EPYC).", "a search for forms and paths with the learned potential PET-OMat-S 1.0, which only proposes structures (145 atoms): 850 s on 8 vCPUs (AMD EPYC).", "a search for forms and paths with the learned potential PET-MAD-S 1.6, which only proposes structures (145 atoms): 1,396 s on 8 vCPUs (Intel Xeon).", "the choice of the next runs, with any further paths from the learned potential PET-OMat-S 1.0, 4 runs: 2 to 4 s each on 4 vCPUs (AMD EPYC).", "a r²SCAN single point in VASP, to screen a proposed structure, 37 runs (143 to 145 atoms): 1,049 to 2,937 s each on 16 vCPUs (AMD EPYC, Intel Xeon).", "a r²SCAN relaxation in VASP, with the guest's force constants, 6 runs (144 to 145 atoms): 2,456 to 4,566 s each on 32 vCPUs (AMD EPYC, Intel Xeon).", "a r²SCAN search for a saddle in VASP, with the guest's force constants and a descent to its ends, 3 runs (145 atoms): 7,602 to 16,899 s each on 32 vCPUs (AMD EPYC, Intel Xeon).", "PBEsol single points in VASP, with and without spin, 4 runs (144 to 145 atoms): 2,656 to 5,125 s each on 16 vCPUs (AMD EPYC, Intel Xeon).", "a search for single sites' forms with the learned potential PET-MAD-S 1.6, which only proposes structures, 2 runs (143 atoms): 380 to 701 s each on 4 vCPUs (AMD EPYC, Intel Xeon).", "a search for single sites' forms with the learned potential PET-OMat-S 1.0, which only proposes structures, 2 runs (143 atoms): 536 to 617 s each on 4 vCPUs (AMD EPYC).", "a r²SCAN relaxation in VASP, 2 runs (143 atoms): 2,231 to 2,242 s each on 32 vCPUs (AMD EPYC, Intel Xeon).", "a search for the guest's forms at a vacancy with the learned potential PET-OMat-S 1.0, which only proposes structures, 4 runs (144 atoms): 228 to 353 s each on 8 vCPUs (AMD EPYC, Intel Xeon).", "a search for the guest's forms at a vacancy with the learned potential PET-MAD-S 1.6, which only proposes structures, 2 runs (144 atoms): 284 to 291 s each on 8 vCPUs (AMD EPYC)."]}